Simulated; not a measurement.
{"material": "amorphous Si₈₆Al₁₄ oxynitride with 28% N", "family": "silicate, aluminate and oxynitride glasses", "design": {"Al": 14, "Mg": 0, "Sr": 0, "La": 0, "Y": 0, "Sc": 0, "Ta": 0, "Ti": 0, "nitrogen": 28}, "nominal_atomic_percent": {"Si": 31.93, "Al": 5.2, "O": 45.26, "N": 17.6}, "method": "One small cell of this glass, which a learned potential quenched from the melt. r²SCAN in the DFT code relaxed the atoms without spin, in a cell whose volume the potential had set, and HSE06 was run on the result. A gap lies between a cell's highest filled and lowest empty levels at Γ, so tail and defect states count. The formation energy is from the elements' crystals and O₂ and N₂ molecules, with no correction. The quench is many orders of magnitude faster than any real melt's, and the glass has no hydrogen or pores, so a deposited film may be denser or lighter. This composition may crystallise, unmix or lose nitrogen when it is really melted.", "check_against_measurements": "None of these values has been checked against measurements.", "atoms_in_the_cell": {"Al": 4, "N": 14, "O": 37, "Si": 26}, "shows_crystalline_order": false, "formation_energy_ev_per_atom": -2.334, "r2scan_gap_ev": 3.97, "hse06_gap_ev": 4.962, "relaxation": {"converged": true, "steps": 7, "energy_change_ev": -0.119, "largest_force_left_ev_per_angstrom": 0.025}, "structure_from_the_learned_potential": {"cubic_cell_side_angstrom": 10.168, "positions_angstrom": {"Al": [[5.354, 8.27, 2.643], [9.081, 9.687, 7.758], [6.838, 7.908, 6.082], [1.499, 4.251, 1.962]], "N": [[9.687, 9.941, 9.538], [3.088, 3.448, 2.435], [5.781, 7.172, 7.489], [7.675, 3.474, 6.198], [2.481, 4.022, 5.155], [10.05, 7.938, 4.01], [5.105, 9.539, 9.23], [9.243, 6.573, 1.383], [6.894, 1.696, 4.384], [6.496, 6.905, 2.159], [0.84, 5.428, 3.192], [7.221, 9.395, 7.888], [5.57, 7.267, 4.545], [4.019, 1.565, 4.323]], "O": [[6.982, 4.177, 8.741], [6.289, 4.534, 4.025], [8.612, 3.33, 3.402], [9.098, 2.789, 8.459], [3.558, 6.561, 6.441], [5.144, 4.438, 6.989], [0.0, 8.778, 6.73], [2.327, 9.514, 9.869], [0.627, 9.335, 1.804], [7.225, 1.001, 9.848], [7.923, 9.029, 1.267], [7.303, 9.332, 5.18], [0.28, 3.061, 6.254], [0.78, 6.25, 5.812], [2.379, 1.459, 6.256], [4.12, 8.536, 1.421], [7.086, 7.301, 9.76], [9.369, 0.357, 3.976], [5.638, 9.908, 3.044], [0.443, 2.947, 1.702], [2.897, 6.742, 4.138], [3.718, 5.682, 8.822], [8.293, 3.675, 0.761], [3.771, 3.462, 10.146], [8.767, 1.013, 6.469], [1.714, 10.162, 4.067], [8.702, 1.251, 1.658], [8.274, 6.035, 3.83], [0.806, 7.543, 9.814], [9.426, 5.307, 9.18], [5.933, 1.896, 7.769], [1.574, 5.056, 0.225], [5.452, 2.338, 2.163], [2.201, 3.642, 7.989], [3.659, 9.117, 5.4], [3.75, 1.031, 0.846], [8.371, 7.064, 6.185]], "Si": [[0.823, 9.126, 0.157], [2.813, 4.441, 9.286], [6.222, 8.222, 8.715], [0.354, 9.482, 3.429], [8.056, 0.512, 4.913], [9.029, 2.637, 6.843], [3.947, 7.476, 5.16], [1.751, 5.643, 4.63], [8.425, 0.209, 0.47], [6.287, 0.513, 8.618], [9.667, 6.49, 3.089], [6.385, 3.468, 7.398], [0.139, 6.16, 0.069], [7.701, 7.409, 1.094], [8.453, 3.999, 9.37], [6.641, 6.123, 3.656], [5.536, 1.26, 3.435], [9.857, 7.518, 5.742], [7.369, 3.356, 4.463], [4.049, 2.544, 1.31], [3.849, 9.656, 0.282], [1.879, 3.032, 6.492], [2.926, 0.4, 5.07], [9.045, 2.789, 1.919], [4.637, 5.943, 7.48], [3.297, 3.071, 4.021]]}}, "structure_relaxed_by_dft": {"cubic_cell_side_angstrom": 10.168, "positions_angstrom": {"Al": [[5.358, 8.287, 2.628], [9.099, 9.661, 7.762], [6.863, 7.943, 6.124], [1.48, 4.254, 1.979]], "N": [[9.681, 9.939, 9.545], [3.06, 3.433, 2.442], [5.776, 7.168, 7.506], [7.691, 3.501, 6.18], [2.473, 4.011, 5.162], [10.043, 7.923, 4.025], [5.135, 9.536, 9.254], [9.251, 6.579, 1.403], [6.898, 1.712, 4.361], [6.499, 6.919, 2.163], [0.823, 5.406, 3.224], [7.237, 9.377, 7.866], [5.574, 7.281, 4.542], [4.009, 1.548, 4.298]], "O": [[6.976, 4.213, 8.723], [6.266, 4.537, 4.031], [8.611, 3.368, 3.378], [9.088, 2.809, 8.442], [3.566, 6.515, 6.422], [5.143, 4.426, 6.981], [0.028, 8.785, 6.721], [2.329, 9.514, 9.863], [0.619, 9.329, 1.803], [7.238, 1.011, 9.828], [7.903, 9.043, 1.272], [7.324, 9.325, 5.163], [0.293, 3.043, 6.248], [0.779, 6.249, 5.834], [2.385, 1.443, 6.264], [4.117, 8.521, 1.409], [7.125, 7.308, 9.76], [9.381, 0.356, 3.973], [5.64, 9.925, 3.024], [0.423, 2.971, 1.652], [2.881, 6.759, 4.137], [3.72, 5.672, 8.828], [8.265, 3.682, 0.749], [3.756, 3.443, 10.146], [8.759, 1.025, 6.456], [1.721, 10.122, 4.083], [8.691, 1.262, 1.663], [8.271, 6.009, 3.851], [0.79, 7.547, 9.803], [9.43, 5.311, 9.192], [5.965, 1.902, 7.752], [1.576, 5.061, 0.241], [5.436, 2.364, 2.16], [2.194, 3.632, 8.0], [3.668, 9.101, 5.422], [3.754, 1.017, 0.866], [8.376, 7.061, 6.219]], "Si": [[0.826, 9.134, 0.157], [2.805, 4.438, 9.295], [6.245, 8.217, 8.723], [0.353, 9.462, 3.435], [8.054, 0.511, 4.897], [9.027, 2.64, 6.83], [3.962, 7.458, 5.156], [1.742, 5.663, 4.646], [8.414, 0.214, 0.475], [6.306, 0.508, 8.598], [9.658, 6.483, 3.101], [6.399, 3.477, 7.39], [0.131, 6.172, 0.079], [7.706, 7.42, 1.1], [8.443, 4.011, 9.362], [6.643, 6.133, 3.657], [5.54, 1.271, 3.411], [9.849, 7.522, 5.758], [7.373, 3.377, 4.446], [4.027, 2.531, 1.317], [3.854, 9.646, 0.284], [1.888, 3.011, 6.505], [2.933, 0.375, 5.07], [9.031, 2.808, 1.9], [4.64, 5.936, 7.487], [3.263, 3.047, 4.026]]}}, "run_times": ["a learned potential's quench at 7 K/ps in LAMMPS, 4 melts to a run, 4 runs (399 to 404 atoms): 4,916 to 4,999 s each on 4 vCPUs (AMD EPYC).", "a learned potential's quench of 6 small cells in LAMMPS (81 atoms): 252 s on 4 vCPUs (AMD EPYC).", "r²SCAN relaxation, 6 runs (78 to 81 atoms): 15 to 38 s each on 16 vCPUs (AMD EPYC).", "r²SCAN single point, 6 runs (78 to 81 atoms): 6 to 11 s each on 16 vCPUs (AMD EPYC).", "HSE06 single point, 6 runs (78 to 81 atoms): 13 to 22 s each on 16 vCPUs (AMD EPYC)."]}